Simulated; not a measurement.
{"series": "Pairs of F on a site of O with a defect on a site of Hf in zircon-type HfSiO4, at the charge 0", "what_changes": "the partner", "about": "These values are gathered from the members' own records, and the series may have further members that aren't given here. A pair of members is compared in the methods that have both. The methods disagree on it if two put it in opposite orders, each by more than any stated margin, and it's otherwise too close to tell if one is within that margin. Signs are counted likewise. A percentage is null where the mean size is within the margin. Agreement between methods doesn't show that they're right.", "quantities": [{"quantity": "the relaxation volume, in Å³", "methods_and_checks": ["Plane-wave PAW DFT, from supercells' stresses, with each method on its own lattice. Against measurements, and as a share of their mean size, HSE06 missed the volumes of 12 dopants in Si, Ge, GaAs and diamond by 20% on average, the pressure shifts of 16 levels in Si, Ge, GaAs and InP by 19%, and the traceless dipoles of 6 defects in Si and diamond by 26%, with every clear sign right. Most of those levels' shifts are largely the band's own. No other host was checked, and so no oxide or nitride."], "members": [{"member": "La on a site of Hf", "HSE06": 17.4, "DD-r²SCAN": 17.3, "r²SCAN": 17.5, "HSEsol": 16.8}, {"member": "Si on a site of Hf", "HSE06": 2.5, "DD-r²SCAN": 2.1, "r²SCAN": 2.1}, {"member": "Ti on a site of Hf", "HSE06": -0.7, "DD-r²SCAN": -0.9, "r²SCAN": -0.8}, {"member": "Y on a site of Hf", "HSE06": 8.7, "DD-r²SCAN": 8.5, "r²SCAN": 8.7, "HSEsol": 8.3}], "agreement": {"margin": 0.7, "all methods": {"on_each_member's_sign": {"agree": 3, "disagree": 0, "too_close_to_tell": 1}, "on_each_pair's_order": {"agree": 6, "disagree": 0}}, "DD-r²SCAN against HSE06": {"on_each_member's_sign": {"agree": 3, "disagree": 0, "too_close_to_tell": 1}, "on_each_pair's_order": {"agree": 6, "disagree": 0}, "mean_difference": -0.225, "mean_absolute_difference_as_percent_of_the_mean_size": 3.1, "mean_absolute_difference_in_changes_between_members_as_percent_of_their_mean_size": 1.5}, "r²SCAN against HSE06": {"on_each_member's_sign": {"agree": 3, "disagree": 0, "too_close_to_tell": 1}, "on_each_pair's_order": {"agree": 6, "disagree": 0}, "mean_difference": -0.1, "mean_absolute_difference_as_percent_of_the_mean_size": 2.0, "mean_absolute_difference_in_changes_between_members_as_percent_of_their_mean_size": 2.6}, "HSEsol against HSE06": {"on_each_member's_sign": {"agree": 2, "disagree": 0}, "on_each_pair's_order": {"agree": 1, "disagree": 0}, "mean_difference": -0.5, "mean_absolute_difference_as_percent_of_the_mean_size": 3.8, "mean_absolute_difference_in_changes_between_members_as_percent_of_their_mean_size": 2.3}}}]}